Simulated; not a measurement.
{"series": "Paramagnetic defects on a site of Ge in quartz-type GeO₂, at the charge +2", "what_changes": "what is there (a small v is a vacancy)", "about": "These values are gathered from the members' own records, and the series may have further members that aren't given here. A pair of members is compared in the methods that have both. The methods disagree on it if two put it in opposite orders, each by more than any stated margin, and it's otherwise too close to tell if one is within that margin. Signs are counted likewise. A percentage is null where the mean size is within the margin. Agreement between methods doesn't show that they're right.", "quantities": [{"quantity": "the principal hyperfine coupling of ⁷³Ge, for the shell and along the axis where it's largest in HSE06, in MHz", "methods_and_checks": ["These are calculated by DFT in VASP, in HSE06, a dielectric-dependent PBE0, r²SCAN and PBEsol, all at HSE06's static structure, with no spin–orbit coupling. Even in the hybrids, a small isotropic part can be off by tens of per cent or more for that reason, as each record's tests on radicals show. Each cell has one k-point. For the same spin density a coupling goes as 1/S. Against measured couplings, HSE06's median error in size was 7% for nuclei other than transition-metal guests' own, which passed our check, and 39% for those, which missed it: d³ and d⁵ ions were too small, and the d⁷ and d⁸ ions of Co, Ni and Cu too large."], "members": [{"member": "Mg_Ge, S = 2", "note": "another state is close; perhaps not the lowest state. In PBEsol its spin has another shape than in HSE06, and is probably another state's.", "HSE06": 6.22, "DD-PBE0": 6.3, "r²SCAN": 6.67, "PBEsol": 7.07}, {"member": "Y_Ge, S = 3/2", "note": "another state is close; perhaps not the lowest state", "HSE06": 8.86, "DD-PBE0": 8.97, "r²SCAN": 9.46, "PBEsol": 9.66}], "agreement": {"margin": 1.0, "all methods": {"on_each_member's_sign": {"agree": 2, "disagree": 0}, "on_each_pair's_order": {"agree": 1, "disagree": 0}}, "DD-PBE0 against HSE06": {"on_each_member's_sign": {"agree": 2, "disagree": 0}, "on_each_pair's_order": {"agree": 1, "disagree": 0}, "mean_difference": 0.095, "mean_absolute_difference_as_percent_of_the_mean_size": 1.3, "mean_absolute_difference_in_changes_between_members_as_percent_of_their_mean_size": 1.1}, "r²SCAN against HSE06": {"on_each_member's_sign": {"agree": 2, "disagree": 0}, "on_each_pair's_order": {"agree": 1, "disagree": 0}, "mean_difference": 0.525, "mean_absolute_difference_as_percent_of_the_mean_size": 7.0, "mean_absolute_difference_in_changes_between_members_as_percent_of_their_mean_size": 5.7}, "PBEsol against HSE06": {"on_each_member's_sign": {"agree": 2, "disagree": 0}, "on_each_pair's_order": {"agree": 1, "disagree": 0}, "mean_difference": 0.825, "mean_absolute_difference_as_percent_of_the_mean_size": 10.9, "mean_absolute_difference_in_changes_between_members_as_percent_of_their_mean_size": 1.9}}}, {"quantity": "the principal hyperfine coupling of ¹⁷O, for the shell and along the axis where it's largest in HSE06, in MHz", "methods_and_checks": ["These are calculated by DFT in VASP, in HSE06, a dielectric-dependent PBE0, r²SCAN and PBEsol, all at HSE06's static structure, with no spin–orbit coupling. Even in the hybrids, a small isotropic part can be off by tens of per cent or more for that reason, as each record's tests on radicals show. Each cell has one k-point. For the same spin density a coupling goes as 1/S. Against measured couplings, HSE06's median error in size was 7% for nuclei other than transition-metal guests' own, which passed our check, and 39% for those, which missed it: d³ and d⁵ ions were too small, and the d⁷ and d⁸ ions of Co, Ni and Cu too large."], "members": [{"member": "Mg_Ge, S = 2", "note": "another state is close; perhaps not the lowest state. In PBEsol its spin has another shape than in HSE06, and is probably another state's.", "HSE06": -82.7, "DD-PBE0": -85.2, "r²SCAN": -95.6, "PBEsol": -50.3}, {"member": "Y_Ge, S = 3/2", "note": "another state is close; perhaps not the lowest state", "HSE06": -107.0, "DD-PBE0": -112.0, "r²SCAN": -119.0, "PBEsol": -74.2}], "agreement": {"margin": 1.0, "all methods": {"on_each_member's_sign": {"agree": 2, "disagree": 0}, "on_each_pair's_order": {"agree": 1, "disagree": 0}}, "DD-PBE0 against HSE06": {"on_each_member's_sign": {"agree": 2, "disagree": 0}, "on_each_pair's_order": {"agree": 1, "disagree": 0}, "mean_difference": -3.75, "mean_absolute_difference_as_percent_of_the_mean_size": 4.0, "mean_absolute_difference_in_changes_between_members_as_percent_of_their_mean_size": 10.3}, "r²SCAN against HSE06": {"on_each_member's_sign": {"agree": 2, "disagree": 0}, "on_each_pair's_order": {"agree": 1, "disagree": 0}, "mean_difference": -12.4, "mean_absolute_difference_as_percent_of_the_mean_size": 13.1, "mean_absolute_difference_in_changes_between_members_as_percent_of_their_mean_size": 3.7}, "PBEsol against HSE06": {"on_each_member's_sign": {"agree": 2, "disagree": 0}, "on_each_pair's_order": {"agree": 1, "disagree": 0}, "mean_difference": 32.6, "mean_absolute_difference_as_percent_of_the_mean_size": 34.4, "mean_absolute_difference_in_changes_between_members_as_percent_of_their_mean_size": 1.6}}}]}